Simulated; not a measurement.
{"formula": "Zn3Si4O10(OH)2", "space_group": "P-1", "property": "band gap", "method": {"name": "HSE06, without phonons or spin–orbit coupling, but for the values that name the coupling", "program": "dft", "known_error": "In our tests on crystals other than halides to which it gave 4 to 6 eV, HSE06 missed 14 measured band gaps by 0.4 eV on average, nearly always too narrow, and 28 edges of absorption by as much, either way."}, "values": {"band_gap_eV": 5.83, "gap_type": "direct", "valence_top_at": "Γ", "conduction_bottom_at": "Γ", "least_direct_gap_eV": 5.83, "band_gap_with_spin_orbit_eV": 5.82}, "structure": {"cell": {"a": 5.294, "b": 5.295, "c": 9.39, "alpha": 79.89, "beta": 84.07, "gamma": 60.17}, "sites": [["Zn", "1a", 0, 0, 0], ["Zn", "2i", 0.333, 0.3341, -0.0002], ["H", "2i", 0.3394, 0.0644, 0.7805], ["Si", "2i", 0.0117, 0.753, 0.7035], ["Si", "2i", 0.3216, 0.5799, 0.2965], ["O", "2i", 0.0048, 0.701, 0.8792], ["O", "2i", 0.1266, 0.8967, 0.3538], ["O", "2i", 0.1782, 0.3706, 0.356], ["O", "2i", 0.3281, 0.6306, 0.1208], ["O", "2i", 0.3375, 0.0334, 0.8847], ["O", "2i", 0.3472, 0.5773, 0.6459]], "relaxed_in": "r²SCAN+rVV10", "starting_structure": "a guess, made by putting other elements into another crystal's structure, and relaxing or resizing it with learned potentials"}, "ground_state": {"method": "r²SCAN+rVV10", "program": "dft", "energy_above_hull_meV_per_atom": 0, "band_gap_eV": 4.38, "magnetic_order": "none"}, "notes_on_the_results": {"notes": ["The gap with spin–orbit coupling is HSE06's, less the 0.01 eV that the coupling takes from the gap in r²SCAN on this structure."]}, "run_times": {"this_property": ["HSE06 single point with band energies (21 atoms, 30 k-points, bands at 7 k-points): 31 s on 16 vCPUs (Intel Xeon).", "r²SCAN single point (21 atoms, 60 k-points): 22 s on 4 vCPUs (Intel Xeon).", "r²SCAN single point (21 atoms, 196 k-points): 19 s on 16 vCPUs (Intel Xeon).", "r²SCAN single point with band energies, 2 runs (21 atoms, 60 k-points): 8 s (bands at 14 k-points) and 14 s (bands at 169 k-points) on 16 vCPUs (Intel Xeon).", "r²SCAN+SOC single point with band energies (21 atoms, 60 k-points, with a search for the band edges over many further k-points): 13 s on 16 vCPUs (AMD EPYC).", "Together these used 24 vCPU-minutes.", "Of these, the runs added for a study of the band edges with spin–orbit coupling (methods run: r²SCAN, r²SCAN+SOC) used 16 vCPU-minutes.", "A calculation may also rest on runs that weren't added for it."]}}